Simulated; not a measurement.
{"formula": "Pb4ScTa3O13", "space_group": "R3m", "property": "band gap", "method": {"name": "HSE06, without phonons or spin–orbit coupling, but for the values that name the coupling", "program": "dft", "known_error": "In our tests on 25 oxides of early transition metals to which it gave 2 to 4 eV, HSE06 missed the measured gap, mostly an edge of absorption, by 0.4 eV on average, and was usually too wide."}, "notes": ["The change that spin–orbit coupling makes to the gap is from HSE06 made self-consistent with it.", "Coordinates of k are in the reciprocal axes of the conventional cell."], "structure": {"cell": {"a": 7.507, "c": 18.459}, "sites": [["Pb", "3a", 0, 0, 0], ["Pb", "9b", 0.1644, 0.8356, 0.8288], ["Sc", "3a", 0, 0, 0.5042], ["Ta", "9b", 0.1669, 0.8331, 0.3364], ["O", "3a", 0, 0, 0.8779], ["O", "9b", 0.1286, 0.8714, 0.6921], ["O", "9b", 0.1424, 0.8576, 0.446], ["O", "9b", 0.2017, 0.7983, 0.2368], ["O", "9b", 0.2056, 0.7944, 0.9893]], "relaxed_in": "r²SCAN", "starting_structure": "a guess, made by putting other elements into another crystal's structure, and relaxing or resizing it with learned potentials"}, "values": {"band_gap_eV": 2.69, "gap_type": "indirect", "valence_top_at": "zone-boundary point k = (0.5, 0, 0.5)", "conduction_bottom_at": "Γ", "least_direct_gap_eV": 3.2, "least_direct_gap_at": "Γ", "band_gap_with_spin_orbit_eV": 2.57, "least_direct_gap_with_spin_orbit_eV": 3.07}, "ground_state": {"method": "r²SCAN", "program": "dft", "energy_above_hull_meV_per_atom": 0, "band_gap_eV": 2.1, "band_gap_with_spin_orbit_eV": 1.98, "magnetic_order": "none"}, "run_times": {"this_property": ["HSE06 single point with band energies, 2 runs (21 atoms): 47 s (16 k-points, bands at 2 k-points) and 60 s (3×3×3 k-mesh, bands at 3 k-points) on 16 vCPUs (Intel Xeon).", "HSE06+SOC single point with band energies (21 atoms, 16 k-points, bands at 2 k-points): 4.7 min on 32 vCPUs (Intel Xeon).", "Together these used 3.0 vCPU-hours."]}}